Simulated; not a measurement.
{"reaction": "WH2Br3 + SiH4 → WH3Br2 + SiH3Br", "what": "Exchange of ligands in the gas: Br on W changes places with H on the Si of SiH4.", "about": "One reaction of two uncharged molecules in the gas. The first is a precursor for atomic layer or chemical vapour deposition, a fragment of one or the product of its earlier exchanges, and the other a co-reactant, etchant, by-product or radical that it may meet. Such reactions run where doses overlap, and are only analogues of those on a surface. The reaction was listed by rule, so the same pair may react faster in another way, and its molecules may never have been made. Each is taken as a monomer, though some, such as BH3 and many of Al's, dimerise. Formulas show which atoms are joined, and no multiple bonds.", "method": {"program": "PySCF 2.15.1, in Gaussian basis sets with density fitting. Elements beyond Kr have scalar-relativistic core potentials, and lighter ones no relativity.", "search": "The learned potential OrbMol-v2 searched each molecule's shapes, conformers and spins. It sought the path from random guesses with the bonds half made, and by drawing the free molecules together, and followed each saddle down on both sides. Isomers of one complex are taken to interconvert freely.", "structures": "The lowest few forms of each molecule and the lowest path's saddles were relaxed in ωB97X-D3(BJ), in def2-TZVP with def2-SVP on C and H. So were that path's intermediates, and the reactants' complex and the deepest one where the potential binds them by over 34 kJ/mol, in one whole spin. That functional also gave the harmonic vibrations (by finite differences), the dipoles, the Mayer bond orders and the Hirshfeld charges, whose free atoms are spherical, spin-restricted Hartree–Fock ones.", "energies": "Single points on those structures in def2-TZVPD, with no counterpoise correction. ωB97M-V is the main method, and each molecule has the spin that is lowest in it. Open shells are unrestricted, and so is a singlet saddle, pair's complex or molecule with a partly filled d shell, where ωB97X-D3(BJ) finds that lower. Those states were tested for stability only in that functional, from which the others start. The d⁰ molecules of Cr, Ru and Os were tested too, unless a doubt says otherwise, but are taken as open shells only where all four functionals prefer that by 8 kJ/mol or more, since exact exchange favours it. Other singlet molecules are restricted and untested. r²SCAN has no exact exchange, and usually puts barriers too low. Spin–orbit coupling is left out, but for the levels of free O, OH and halogen atoms, which are from separate first-order PBE0 runs in our DFT code.", "CCSD(T)": "On restricted Hartree–Fock orbitals with a frozen core, in def2-TZVPP, plus MP2's change on going to def2-QZVPP. It isn't extrapolated to a complete basis. Transition metals' outer s and p shells, and the d shells of Ga to Br and In to I, are correlated in these valence bases with no counterpoise correction, which overbinds their saddles and complexes (by up to 26 kJ/mol, or 39%, in a few tests in MP2).", "thermal_terms": "Ideal gases at 1 bar, of rigid rotors with unscaled harmonic vibrations, each in one conformer. The entropy of modes under about 100 cm⁻¹ is damped by Grimme's formula. All the methods share these terms.", "rates": "Transition-state theory from the free reactants over each saddle, with Eckart's tunnelling. That is in series with their meeting, as hard spheres 5 Å across, and with the products' parting, by detailed balance with such a meeting (or for a single product, with its falling apart at kT/h). They're forward rates, in the limit of high pressure, with any complex in a steady state. An error of 10 kJ/mol changes one eightfold at 300 °C. The shared entropies' error can be tenfold too, and isn't in the spread."}, "known_errors": ["Against measurements on small molecules, ωB97M-V missed three of our five marks. Its reaction enthalpies are off by 7 kJ/mol on average (8%) in 27 cases with no transition metal, which passed, and by 20 (24%) in 14 with one, which missed. Its 16 rates of abstraction are off threefold on average, which passed. Its 12 other rates are off twentyfold, and their changes between like cases by 106%, which missed. The worst are its only two of transition metals: Ti(NMe2)4 with NH3 is ten million times too slow, for no known reason, and Fe(CO)4 with H2, which changes spin, 20,000 times too fast. Its 20 activation energies are off by 7 kJ/mol (42%), which missed. In that order CCSD(T), which lacks that Ti case, is off by 6%, 16%, elevenfold, eightfold and 21%. Four more cases have no calculated rate. Nearly all the rates are of silanes and germanes, and none is of Mo, W, Ru, Rh or Ir, nor of an exchange between centres, a silylation, an addition to an oxo or a transfer of O.", "In 47 random cases with a rate, most of them small, a separate search from other random starts gave one over ten times higher in 1 (2%), by 300,000 times, and over ten times lower in 2.", "DFT refines only the potential's lowest saddle for a stage, unless that fails. "], "molecules": {"WH2Br3": {"spin": "doublet", "reacting_bonds": ["W–Br 2.41 Å, order 1.13"], "charges_e": ["W +0.35"], "dipole_D": 0.55, "symmetry_number": 1}, "SiH4": {"spin": "singlet", "reacting_bonds": ["Si–H 1.48 Å, order 0.96"], "charges_e": ["Si +0.29"], "dipole_D": 0.0, "symmetry_number": 12}, "WH3Br2": {"spin": "doublet", "reacting_bonds": ["W–H 1.68 Å, order 0.96"], "charges_e": ["W +0.35"], "dipole_D": 0.26, "symmetry_number": 2}, "SiH3Br": {"spin": "singlet", "reacting_bonds": ["Si–Br 2.21 Å, order 1.13"], "charges_e": ["Si +0.31"], "dipole_D": 1.37, "symmetry_number": 3}}, "reaction_enthalpy_at_298_K_kJ_mol": {"ωB97M-V": 27.6, "PW6B95-D3(BJ)": 37.9, "PBE0-D3(BJ)": 34.6, "r²SCAN-D4": 37.6, "CCSD(T)": 36.1, "range": "10.3 kJ/mol, 30% of their mean size", "signs": "agree"}, "of_which_zero_point_kJ_mol": 2.4, "reaction_entropy_at_298_K_J_mol_K": 11.5, "ωB97M-V_reaction_free_energy_at_1_bar_kJ_mol": {"100 °C": 22.7, "200 °C": 20.7, "300 °C": 18.5, "400 °C": 16.3}, "paths": [{"whole_spin": "doublet", "tries": 192, "path": "The lowest found. A lower one may exist.", "stages": [{"saddle_between": "the reactants' complex and the products' complex, by descents in DFT", "imaginary_mode_cm-1": "235i", "enthalpy_over_the_free_reactants_at_298_K_kJ_mol": {"ωB97M-V": 59.7, "PW6B95-D3(BJ)": 52.9, "PBE0-D3(BJ)": 50.1, "r²SCAN-D4": 60.7, "CCSD(T)": 59.0, "range": "10.6 kJ/mol, 19% of their mean size", "signs": "agree"}, "of_which_zero_point_kJ_mol": 10.2, "entropy_at_298_K_J_mol_K": -158.5, "parting": ["W–Br 2.62 Å, order 0.53", "Si–H 1.90 Å, order 0.24"], "forming": ["W–H 1.73 Å, order 0.64", "Si–Br 2.40 Å, order 0.77"], "other_bonds_between_the_two": ["W–Si 3.12 Å, order 0.24"], "charge_on_the_first_reactants_atoms_e": -0.02, "spin_on_them": 1.0, "structure_Å": "W 0.00 0.00 0.00; Br -1.82 1.45 1.21; Br 1.25 -1.18 -1.64; Br 1.44 0.52 1.87; H -0.51 1.09 -1.18; H -0.84 -1.33 0.56; Si -2.87 0.85 -0.85; H -2.50 0.69 -2.28; H -3.74 -0.25 -0.39; H -3.63 2.13 -0.84; H -1.54 -0.47 -0.61"}], "lowest_complexes_found": [{"what": "the reactants' complex", "enthalpy_over_the_free_reactants_at_298_K_kJ_mol": {"ωB97M-V": -14.3, "PW6B95-D3(BJ)": -19.7, "PBE0-D3(BJ)": -21.3, "r²SCAN-D4": -13.4, "range": "7.9 kJ/mol, 46% of their mean size", "signs": "agree"}, "entropy_at_298_K_J_mol_K": -155.8, "parting": ["W–Br 2.44 Å, order 1.03", "Si–H 1.54 Å, order 0.62"], "forming": ["W–H 1.90 Å, order 0.30", "Si–Br 3.27 Å, order 0.07"], "other_bonds_between_the_two": ["W–Si 2.99 Å, order 0.26"], "charge_on_the_first_reactants_atoms_e": -0.08, "spin_on_them": 0.95}]}], "rates": {"°C": [100, 200, 300, 400], "log10_rate_constant_cm3_per_molecule_and_s": {"ωB97M-V": [-23.1, -21.1, -19.9, -18.9], "PW6B95-D3(BJ)": [-22.1, -20.4, -19.2, -18.4], "PBE0-D3(BJ)": [-21.7, -20.1, -19.0, -18.2], "r²SCAN-D4": [-23.2, -21.2, -19.9, -19.0], "CCSD(T)": [-23.0, -21.1, -19.8, -18.9], "range": [1.5, 1.1, 0.9, 0.8]}, "ωB97M-V_log10_chance_per_collision": [-13.7, -11.8, -10.6, -9.7], "ωB97M-V_limited_at_300_°C_by": "a saddle", "ωB97M-V_tunnelling_factor_at_the_highest_saddle": [1.0, 1.0, 1.0, 1.0]}, "doubts": ["An open 5d shell has strong spin–orbit coupling, which is left out, and can move these energies by tens of kJ/mol."], "run_times": ["search over shapes, conformers and spins, with the learned potential OrbMol-v2, 4 runs (5 to 6 atoms): 13 to 17 s each on 4 vCPUs (AMD EPYC, Intel Xeon).", "ωB97X-D3(BJ) relaxations and vibrations, and single points in four functionals, in PySCF, 4 runs (6 atoms): 493 to 2,818 s each on 16 vCPUs (AMD EPYC).", "search for forms with the ligands in other places, with the learned potential OrbMol-v2, 2 runs (6 atoms): 22 to 25 s each on 4 vCPUs (AMD EPYC).", "ωB97X-D3(BJ) relaxations and vibrations, and single points in four functionals, in PySCF, 2 runs (5 atoms): 24 to 60 s each on 4 vCPUs (AMD EPYC).", "search for a reaction's path, with the learned potential OrbMol-v2, 2 runs (11 atoms): 219 to 353 s each on 16 vCPUs (AMD EPYC).", "ωB97X-D3(BJ) saddle search and vibrations, and single points in four functionals, in PySCF (11 atoms): 5,462 s on 8 vCPUs (AMD EPYC).", "ωB97X-D3(BJ) relaxation of a complex, its vibrations, and single points in four functionals, in PySCF (11 atoms): 2,090 s on 8 vCPUs (AMD EPYC).", "CCSD(T) in a triple-zeta basis, and MP2 in that and a quadruple-zeta one, in PySCF (11 atoms): 9,237 s on 32 vCPUs (AMD EPYC).", "CCSD(T) in a triple-zeta basis, and MP2 in that and a quadruple-zeta one, in PySCF, 2 runs (6 atoms): 1,275 to 3,387 s each on 16 vCPUs (AMD EPYC).", "CCSD(T) in a triple-zeta basis, and MP2 in that and a quadruple-zeta one, in PySCF, 2 runs (5 atoms): 31 to 38 s each on 4 vCPUs (AMD EPYC)."]}